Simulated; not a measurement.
{"series": "Adsorption of the compounds MCp2 on amorphous SiO₂ with 4.1 Si–CH₃ per nm²", "what_changes": "the central atom M", "about": "These values are gathered from the members' own records, and the series may have further members that aren't given here. A pair of members is compared in the methods that have both. The methods disagree on it if two put it in opposite orders, each by more than any stated margin, and it's otherwise too close to tell if one is within that margin. Signs are counted likewise. A percentage is null where the mean size is within the margin. Agreement between methods doesn't show that they're right.", "quantities": [{"quantity": "adsorption energy, in eV", "methods_and_checks": ["Plane-wave PAW DFT, with one adsorbate in a periodic slab's cell. A learned potential proposed the poses, r²SCAN+rVV10 relaxed the best, and the other functionals took its lowest structure, which they relaxed again on metals and left as it was elsewhere, so another form may be lower in them. Each value is for the lowest structure found in which the adsorbate stays whole, counted from the clean slab and the free adsorbate, and is negative for binding. A member that reacted in every start, or in effect in its lowest structure, is missing. Reactions weren't searched for and no barrier was calculated, so a member with no remark on a lower product may be only metastable too. Members can also differ in their cell, as each one's coverage shows, and unlike surfaces in their slab's thickness and in how fully they're ended."], "members": [{"member": "MgCp2", "note": "0.7 per nm²; no bond to the surface; its class is unchecked against measurements", "r²SCAN+rVV10": -0.51, "rev-vdW-DF2": -0.45, "RPBE-D3": -0.54, "HSE06-D3": -0.62, "ωB97M-V": -0.6}, {"member": "CoCp2", "note": "0.7 per nm²; no bond to the surface; its class is unchecked against measurements", "r²SCAN+rVV10": -0.51, "rev-vdW-DF2": -0.46, "RPBE-D3": -0.52, "HSE06-D3": -0.58, "ωB97M-V": -0.57}, {"member": "RuCp2", "note": "0.7 per nm²; no bond to the surface; its class is unchecked against measurements", "r²SCAN+rVV10": -0.52, "rev-vdW-DF2": -0.46, "RPBE-D3": -0.53, "HSE06-D3": -0.59, "ωB97M-V": -0.6}], "agreement": {"margin": 0.05, "all methods": {"on_each_member's_sign": {"agree": 3, "disagree": 0}, "on_each_pair's_order": {"agree": 0, "disagree": 0, "too_close_to_tell": 3}}, "rev-vdW-DF2 against r²SCAN+rVV10": {"on_each_member's_sign": {"agree": 3, "disagree": 0}, "on_each_pair's_order": {"agree": 0, "disagree": 0, "too_close_to_tell": 3}, "mean_difference": 0.0567, "mean_absolute_difference_as_percent_of_the_mean_size": 11.0, "mean_absolute_difference_in_changes_between_members_as_percent_of_their_mean_size": null}, "RPBE-D3 against r²SCAN+rVV10": {"on_each_member's_sign": {"agree": 3, "disagree": 0}, "on_each_pair's_order": {"agree": 0, "disagree": 0, "too_close_to_tell": 3}, "mean_difference": -0.0167, "mean_absolute_difference_as_percent_of_the_mean_size": 3.2, "mean_absolute_difference_in_changes_between_members_as_percent_of_their_mean_size": null}, "HSE06-D3 against r²SCAN+rVV10": {"on_each_member's_sign": {"agree": 3, "disagree": 0}, "on_each_pair's_order": {"agree": 0, "disagree": 0, "too_close_to_tell": 3}, "mean_difference": -0.0833, "mean_absolute_difference_as_percent_of_the_mean_size": 16.2, "mean_absolute_difference_in_changes_between_members_as_percent_of_their_mean_size": null}, "ωB97M-V against r²SCAN+rVV10": {"on_each_member's_sign": {"agree": 3, "disagree": 0}, "on_each_pair's_order": {"agree": 0, "disagree": 0, "too_close_to_tell": 3}, "mean_difference": -0.0767, "mean_absolute_difference_as_percent_of_the_mean_size": 14.9, "mean_absolute_difference_in_changes_between_members_as_percent_of_their_mean_size": null}}}]}